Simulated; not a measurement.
{"material": "Pmc2₁ InGaN₂(100) [wurtzite (11-20)] on P4/nmm LaSF(001)", "family": "junctions of semiconductors and insulators", "design": {"substrate": "LaSF", "film": "InGaN2", "fit": 1}, "method": "One abrupt interface between two stoichiometric slabs in vacuum, at 0 K, with the film strained to the substrate. Indices are on the axes of each space group's standard setting. Each crystal was relaxed beforehand in r²SCAN+rVV10 in VASP. The learned potential PET-MAD ranked its faces and endings, and with D3 chose the arrangement, and but for magnetic metals and some other magnets set the film's thinning and inner displacements and each slab's far face, which DFT holds as they are. r²SCAN+rVV10 in our DFT code (PAW, 480 eV, dipole correction) relaxed up to 6 Å on each side of the interface, and the same atoms of each slab alone, for up to three pairs of endings. The values are those of the pair with the highest work of separation less the cost of its two cuts, which is the potential's less what the bare slabs gain in DFT. Band edges are those of the unstrained bulk crystals in HSE06, plus any spin–orbit shift from r²SCAN in VASP, lined up by the atoms' potentials in each slab's middle, and followed to the interface along any field there.", "check_against_measurements": {"summary": "The valence offsets were compared with published measurements on 103 pairs, whatever face was measured, and the conduction offsets on 40, many of them derived from measured gaps. They were 0.91 and 0.93 eV off (root mean square). Half of the valence offsets were within 0.38 eV, but 19 missed by over 1 eV, and the worst by 3.9 eV. Sorted afterwards, those with a face that is said to be made neutral by a partly filled plane, or with a warning of a field, did no better than predicting no change, and those with a gap of over 6 eV were about 1.2 eV off. The work and the dipole are unchecked. About a fifth of the library was added after this comparison: most of its magnets, ordered alloys and semimetals, every crystal of over 24 atoms, and those with Pr, Nd or a noble gas.", "properties": {"valence offset": {"bar": "missed, with a mean error in a change of 0.92 eV, against a bar of 0.35 and 1.76 for predicting no change", "least_change_taken_as_resolved": "0.95 eV"}, "conduction offset": {"bar": "missed, with a mean error in a change of 0.70 eV, against a bar of 0.35 and 1.42 for predicting no change", "least_change_taken_as_resolved": "0.95 eV"}}}, "warnings": ["Under this face, InGaN₂'s ordered cell has planes with unlike shares of In and Ga, where a random alloy's are alike. So its bare levels and the values belong to this ordering and ending, and needn't be the alloy's.", "InGaN₂ is a small ordered cell, which stands for a crystal whose mixed atoms are usually disordered. Its gap and band edges may differ from a random one's by a few tenths of an eV.", "Nothing tests how far the two crystals would react in time, or whether this interface could be grown. Other faces, endings or oxygen contents can give very different values."], "substrate": {"formula": "LaSF", "space_group": "P4/nmm", "lattice_lengths_A": [4.039, 4.039, 6.932], "face": "(001)", "cells_in_the_ending": 1, "outer_planes_before_relaxing": "S, La at 0.8 Å, F₂ at 2.4 Å", "on_the_relaxed_bare_face": "each element's outermost atom lies at a depth of 0.0 Å for S, 0.9 Å for La and 2.5 Å for F", "hse06_gap_eV": 2.35, "r2scan_rvv10_gap_without_spin_orbit_coupling_eV": 1.82, "spin_orbit_coupling_included": true, "bare_ionisation_energy_eV": 7.01, "bare_electron_affinity_eV": 4.66}, "film": {"formula": "InGaN2", "space_group": "Pmc2_1", "lattice_lengths_A": [3.341, 5.848, 5.45], "face": "(100)", "cells_in_the_ending": 1, "outer_planes_before_relaxing": "Ga₂N₂, In₂N₂ at 1.7 Å", "on_the_relaxed_bare_face": "each element's outermost atom lies at a depth of 0.0 Å for N, 0.3 Å for Ga and 1.6 Å for In", "note": "The lattice lengths are the unstrained crystal's, and the bare levels the strained film's.", "hse06_gap_eV": 1.59, "r2scan_rvv10_gap_without_spin_orbit_coupling_eV": 0.82, "spin_orbit_coupling_included": true, "bare_ionisation_energy_eV": 6.69, "bare_electron_affinity_eV": 5.1}, "fit": "1 cell of InGaN₂(100) on 2 of LaSF(001), with [010] along [110], in 32.6 Å² and 92 atoms; the film is strained by +4.8% and −2.3% in the plane and −0.3% along its normal", "values": {"valence_offset_eV": 0.4, "conduction_offset_eV": -0.36, "work_of_separation_J_per_m2": 1.97, "shortest_distance_across_A": 2.32, "interface_dipole_eV": 0.07, "alignment": "straddling (type I), with the lower conduction edge in InGaN₂ and the higher valence edge in InGaN₂"}, "standard_errors": {}, "definitions": {"valence_offset_eV": "The film's valence edge less the substrate's.", "conduction_offset_eV": "The film's conduction edge less the substrate's.", "work_of_separation_J_per_m2": "The energy to part the interface into two relaxed slabs, with the film still strained.", "shortest_distance_across_A": "The shortest distance between an atom of the substrate and one of the film.", "interface_dipole_eV": "How far joining raises the film's levels against the substrate's, from where a common vacuum level puts them."}, "search": ["the learned potential PET-MAD, with D3's dispersion, relaxed 32 placings of 2 pairs of endings, and has a work of separation of 1.93 J/m² for this one", "LaSF ends, before relaxing and in one cell of its face, in S, La at 0.8 Å, F₂ at 2.4 Å", "InGaN₂ ends, before relaxing and in one cell of its face, in Ga₂N₂, In₂N₂ at 1.7 Å", "InGaN₂'s indices are on its ordered cell's axes, and its (100) is the (11-20) face of its parent wurtzite"], "other_endings": ["in the same DFT with InGaN₂ ending in In₂N₂, Ga₂N₂ at 1.7 Å, which ranks 0.22 J/m² behind: valence offset +0.38 eV, conduction offset −0.38 eV, dipole −1.00 eV and work of separation 1.74 J/m², with a bare ionisation energy of 5.63 eV for InGaN₂ and In–S nearest across (its joined cell's furthest atom, of In, moved 0.24 Å)"], "bonding": "shortest distance across 2.32 Å (Ga–S, the film's atom first); contacts within 1.17 times their covalent radii and 0.7 Å of both atoms' shortest: Ga–S 6.1 per nm² at 2.32 Å, N–La 6.1 per nm² at 2.54 Å", "structure": {"cell_A": [[4.039, 4.039, 0.0], [-4.039, 4.039, 0.0], [0.0, 0.0, 56.0]], "symbols": "S La F F La S S La F F La S S La F F La S S La F F La S S La F F La S S La F F La S In In N N Ga Ga N N In In N N Ga Ga N N In In N N Ga Ga N N In In N N Ga Ga N N In In N N Ga Ga N N In In N N Ga Ga N N In In N N Ga Ga N N", "substrate_atoms": 36, "positions_from_the_learned_potential_A": [[-2.02, 4.04, 6.92], [0.0, 2.01, 7.81], [-4.03, 4.03, 9.43], [-2.02, 6.05, 9.43], [-2.02, 4.04, 11.03], [0.0, 2.02, 11.86], [-2.02, 4.04, 13.96], [0.0, 2.02, 14.78], [0.0, 0.0, 16.37], [2.02, 2.02, 16.37], [-2.02, 4.04, 17.97], [0.0, 2.02, 18.79], [-2.02, 4.04, 20.89], [-0.01, 2.01, 21.72], [0.0, 8.06, 23.3], [-2.02, 6.06, 23.35], [-1.99, 4.09, 24.96], [-0.14, 1.91, 25.67], [2.02, 4.04, 6.92], [0.0, 6.05, 7.81], [0.01, 4.03, 9.43], [2.02, 6.05, 9.43], [2.02, 4.04, 11.03], [0.0, 6.06, 11.86], [2.02, 4.04, 13.96], [0.0, 6.06, 14.78], [0.0, 4.04, 16.37], [2.02, 6.06, 16.37], [2.02, 4.04, 17.97], [0.0, 6.06, 18.79], [2.02, 4.04, 20.89], [0.01, 6.06, 21.72], [-0.0, 4.04, 23.35], [-2.01, 2.01, 23.3], [1.97, 4.01, 24.96], [0.11, 6.19, 25.67], [3.05, 3.82, 48.97], [-1.79, 3.01, 48.97], [0.32, 6.26, 49.08], [-0.2, 1.71, 49.08], [0.16, 5.19, 47.49], [0.88, 1.87, 47.49], [1.51, 3.71, 47.5], [-1.69, 4.56, 47.5], [2.86, 3.81, 45.79], [-1.79, 3.2, 45.79], [0.34, 6.23, 45.79], [-0.17, 1.69, 45.79], [0.16, 5.18, 44.14], [0.88, 1.87, 44.14], [1.51, 3.71, 44.14], [-1.69, 4.55, 44.14], [2.86, 3.81, 42.47], [-1.8, 3.21, 42.47], [0.34, 6.24, 42.47], [-0.19, 1.68, 42.47], [0.16, 5.18, 40.81], [0.88, 1.87, 40.81], [1.51, 3.71, 40.81], [-1.69, 4.55, 40.81], [2.86, 3.81, 39.14], [-1.8, 3.21, 39.14], [0.34, 6.24, 39.14], [-0.19, 1.68, 39.14], [0.16, 5.18, 37.48], [0.88, 1.87, 37.48], [1.51, 3.71, 37.48], [-1.69, 4.55, 37.48], [2.86, 3.81, 35.81], [-1.8, 3.21, 35.81], [0.34, 6.24, 35.81], [-0.19, 1.68, 35.81], [0.16, 5.18, 34.15], [0.88, 1.87, 34.15], [1.51, 3.71, 34.15], [-1.69, 4.55, 34.15], [2.86, 3.81, 32.48], [-1.8, 3.21, 32.48], [0.34, 6.24, 32.48], [-0.19, 1.68, 32.48], [0.15, 5.17, 30.85], [0.89, 1.87, 30.86], [1.53, 3.72, 30.8], [-1.7, 4.53, 30.8], [2.87, 3.86, 29.09], [-1.84, 3.19, 29.09], [0.3, 6.25, 29.21], [-0.19, 1.72, 29.21], [0.08, 5.08, 27.7], [0.99, 1.94, 27.7], [1.51, 3.78, 27.43], [-1.76, 4.54, 27.43]], "relaxed_positions_A": [[-2.02, 4.04, 6.92], [0.0, 2.01, 7.81], [-4.03, 4.03, 9.43], [-2.02, 6.05, 9.43], [-2.02, 4.04, 11.03], [0.0, 2.02, 11.86], [-2.02, 4.04, 13.96], [0.0, 2.02, 14.78], [0.0, 0.0, 16.37], [2.02, 2.02, 16.37], [-2.02, 4.04, 17.97], [0.0, 2.02, 18.79], [-2.02, 4.04, 20.89], [-0.01, 2.01, 21.72], [0.0, 8.07, 23.3], [-2.02, 6.06, 23.34], [-2.0, 4.09, 24.93], [-0.14, 1.92, 25.66], [2.02, 4.04, 6.92], [0.0, 6.05, 7.81], [0.01, 4.03, 9.43], [2.02, 6.05, 9.43], [2.02, 4.04, 11.03], [0.0, 6.06, 11.86], [2.02, 4.04, 13.96], [0.0, 6.06, 14.78], [0.0, 4.04, 16.37], [2.02, 6.06, 16.37], [2.02, 4.04, 17.97], [0.0, 6.06, 18.79], [2.02, 4.04, 20.89], [0.01, 6.07, 21.72], [-0.01, 4.04, 23.34], [-2.01, 2.02, 23.3], [1.97, 4.02, 24.93], [0.1, 6.19, 25.66], [3.06, 3.82, 48.96], [-1.79, 3.01, 48.96], [0.32, 6.26, 49.07], [-0.2, 1.7, 49.07], [0.16, 5.19, 47.47], [0.88, 1.87, 47.47], [1.51, 3.71, 47.48], [-1.69, 4.56, 47.49], [2.86, 3.81, 45.77], [-1.79, 3.2, 45.77], [0.34, 6.23, 45.78], [-0.17, 1.69, 45.78], [0.16, 5.18, 44.12], [0.88, 1.86, 44.12], [1.51, 3.71, 44.12], [-1.69, 4.55, 44.12], [2.86, 3.81, 42.46], [-1.8, 3.21, 42.46], [0.34, 6.24, 42.46], [-0.18, 1.68, 42.46], [0.16, 5.18, 40.79], [0.88, 1.86, 40.79], [1.51, 3.71, 40.79], [-1.69, 4.55, 40.79], [2.86, 3.81, 39.13], [-1.8, 3.21, 39.13], [0.34, 6.24, 39.13], [-0.18, 1.68, 39.13], [0.16, 5.18, 37.46], [0.88, 1.86, 37.46], [1.51, 3.71, 37.46], [-1.69, 4.55, 37.46], [2.86, 3.81, 35.8], [-1.8, 3.21, 35.8], [0.34, 6.24, 35.8], [-0.18, 1.68, 35.8], [0.16, 5.18, 34.13], [0.88, 1.86, 34.13], [1.51, 3.71, 34.13], [-1.69, 4.55, 34.13], [2.86, 3.81, 32.47], [-1.8, 3.21, 32.47], [0.34, 6.24, 32.47], [-0.18, 1.68, 32.47], [0.15, 5.16, 30.84], [0.9, 1.87, 30.84], [1.53, 3.72, 30.78], [-1.7, 4.53, 30.78], [2.88, 3.86, 29.08], [-1.84, 3.18, 29.08], [0.3, 6.24, 29.2], [-0.18, 1.72, 29.2], [0.09, 5.06, 27.68], [1.0, 1.93, 27.68], [1.53, 3.78, 27.42], [-1.76, 4.53, 27.42]], "largest_force_eV_per_A": 0.012}, "run_times": ["structure search with the learned potential PET-MAD and D3 (92 atoms): 167 s on 16 vCPUs (AMD EPYC).", "r²SCAN+rVV10 potentials and edges of a bulk crystal in our DFT code, 2 runs (6 to 8 atoms): 4 to 9 s each on 16 vCPUs (AMD EPYC, Intel Xeon).", "HSE06 band edges of a bulk crystal in our DFT code, 2 runs (6 to 8 atoms): 19 to 22 s each on 16 vCPUs (AMD EPYC, Intel Xeon).", "r²SCAN+rVV10 relaxation of a slab in our DFT code, 5 runs (36 to 92 atoms): 31 to 321 s each on 16 vCPUs (AMD EPYC).", "r²SCAN+rVV10 single point of a slab in our DFT code, 5 runs (36 to 92 atoms): 22 to 94 s each on 16 vCPUs (AMD EPYC, Intel Xeon)."]}